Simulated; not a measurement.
{"material": "Pbcn CaB₂O₄(001) on C2/m SrBi₂O₄(100)", "family": "junctions of semiconductors and insulators", "design": {"substrate": "SrBi2O4", "film": "CaB2O4", "fit": 1}, "method": "One abrupt interface between two stoichiometric slabs in vacuum, at 0 K, with the film strained to the substrate. Indices are on the axes of each space group's standard setting. Each crystal was relaxed beforehand in r²SCAN+rVV10 in VASP. The learned potential PET-MAD ranked its faces and endings, and with D3 chose the arrangement, and but for magnetic metals and some other magnets set the film's thinning and inner displacements and each slab's far face, which DFT holds as they are. r²SCAN+rVV10 in our DFT code (PAW, 480 eV, dipole correction) relaxed up to 6 Å on each side of the interface, and the same atoms of each slab alone, for up to three pairs of endings. The values are those of the pair with the highest work of separation less the cost of its two cuts, which is the potential's less what the bare slabs gain in DFT. Band edges are those of the unstrained bulk crystals in HSE06, plus any spin–orbit shift from r²SCAN in VASP, lined up by the atoms' potentials in each slab's middle, and followed to the interface along any field there.", "check_against_measurements": {"summary": "The valence offsets were compared with published measurements on 103 pairs, whatever face was measured, and the conduction offsets on 40, many of them derived from measured gaps. They were 0.91 and 0.93 eV off (root mean square). Half of the valence offsets were within 0.38 eV, but 19 missed by over 1 eV, and the worst by 3.9 eV. Sorted afterwards, those with a face that is said to be made neutral by a partly filled plane, or with a warning of a field, did no better than predicting no change, and those with a gap of over 6 eV were about 1.2 eV off. The work and the dipole are unchecked. About a fifth of the library was added after this comparison: most of its magnets, ordered alloys and semimetals, every crystal of over 24 atoms, and those with Pr, Nd or a noble gas.", "properties": {"valence offset": {"bar": "missed, with a mean error in a change of 0.92 eV, against a bar of 0.35 and 1.76 for predicting no change", "least_change_taken_as_resolved": "0.95 eV"}, "conduction offset": {"bar": "missed, with a mean error in a change of 0.70 eV, against a bar of 0.35 and 1.42 for predicting no change", "least_change_taken_as_resolved": "0.95 eV"}}}, "known_limit": "Our DFT code often warns that a k-mesh, which is shifted off Γ, lacks the crystal's symmetry. For 107 bulk crystals with that warning, the HSE06 gaps were within 0.1 eV of VASP's. Its effect on the slabs is untested.", "warnings": ["Only those faces of CaB₂O₄ that have small cells were tried, so it may have one of lower energy.", "Nothing tests how far the two crystals would react in time, or whether this interface could be grown. Other faces, endings or oxygen contents can give very different values."], "substrate": {"formula": "SrBi2O4", "space_group": "C2/m", "lattice_lengths_A": [19.207, 4.337, 6.036], "face": "(100)", "cells_in_the_ending": 1, "outer_planes_before_relaxing": "BiO₂, Bi at 0.4 Å, O at 1.9 Å, O at 2.5 Å", "on_the_relaxed_bare_face": "each element's outermost atom lies at a depth of 0.0 Å for Bi, 0.3 Å for O and 3.1 Å for Sr", "hse06_gap_eV": 3.53, "r2scan_rvv10_gap_without_spin_orbit_coupling_eV": 2.99, "spin_orbit_coupling_included": true, "bare_ionisation_energy_eV": 5.39, "bare_electron_affinity_eV": 1.85}, "film": {"formula": "CaB2O4", "space_group": "Pbcn", "lattice_lengths_A": [11.622, 4.276, 6.104], "face": "(001)", "cells_in_the_ending": 1, "outer_planes_before_relaxing": "B₂O₂, O₂ at 0.3 Å, Ca₂ at 1.0 Å, B₂O₂ at 1.6 Å", "on_the_relaxed_bare_face": "each element's outermost atom lies at a depth of 0.0 Å for B, 0.0 Å for O and 0.7 Å for Ca", "note": "The lattice lengths are the unstrained crystal's, and the bare levels the strained film's.", "hse06_gap_eV": 7.22, "r2scan_rvv10_gap_without_spin_orbit_coupling_eV": 5.96, "spin_orbit_coupling_included": false, "bare_ionisation_energy_eV": 7.14, "bare_electron_affinity_eV": -0.08}, "fit": "1 cell of CaB₂O₄(001) on 2 of SrBi₂O₄(100), with [010] along [010], in 52.4 Å² and 140 atoms; the film is strained by +3.9% and +1.4% in the plane and −3.3% along its normal", "values": {"valence_offset_eV": -1.06, "conduction_offset_eV": 2.63, "work_of_separation_J_per_m2": 0.3, "shortest_distance_across_A": 2.7, "interface_dipole_eV": 0.69, "alignment": "straddling (type I), with the lower conduction edge in SrBi₂O₄ and the higher valence edge in SrBi₂O₄"}, "standard_errors": {}, "definitions": {"valence_offset_eV": "The film's valence edge less the substrate's.", "conduction_offset_eV": "The film's conduction edge less the substrate's.", "work_of_separation_J_per_m2": "The energy to part the interface into two relaxed slabs, with the film still strained.", "shortest_distance_across_A": "The shortest distance between an atom of the substrate and one of the film.", "interface_dipole_eV": "How far joining raises the film's levels against the substrate's, from where a common vacuum level puts them."}, "search": ["the learned potential PET-MAD, with D3's dispersion, relaxed 32 placings, and has a work of separation of 0.29 J/m² for this one", "SrBi₂O₄ ends, before relaxing and in one cell of its face, in BiO₂, Bi at 0.4 Å, O at 1.9 Å, O at 2.5 Å", "CaB₂O₄ ends, before relaxing and in one cell of its face, in B₂O₂, O₂ at 0.3 Å, Ca₂ at 1.0 Å, B₂O₂ at 1.6 Å"], "other_endings": [], "bonding": "shortest distance across 2.70 Å (Ca–O, the film's atom first); contacts within 1.17 times their covalent radii and 0.7 Å of both atoms' shortest: Ca–O 1.9 per nm² at 2.70 Å, Ca–Bi 1.9 per nm² at 3.53 Å", "structure": {"cell_A": [[4.337, 0.0, 0.0], [0.0, 12.071, 0.0], [0.0, 0.0, 48.0]], "symbols": "Bi O O Bi O O Sr Sr O O Bi O O Bi Bi O O Bi O O Sr Sr O O Bi O O Bi Bi O O Bi O O Sr Sr O O Bi O O Bi Bi O O Bi O O Sr Sr O O Bi O O Bi O O B B O O Ca Ca O O B B O O O O B B O O Ca Ca O O B B O O O O B B O O Ca Ca O O B B O O O O B B O O Ca Ca O O B B O O O O B B O O Ca Ca O O B B O O O O B B O O Ca Ca O O B B O O", "substrate_atoms": 56, "positions_from_the_learned_potential_A": [[2.17, 3.1, 6.66], [0.0, 3.73, 6.95], [2.17, 5.21, 7.0], [4.34, 5.89, 7.08], [2.17, 2.38, 8.55], [0.0, 5.84, 9.09], [0.0, 3.43, 9.71], [2.17, 0.56, 10.24], [2.17, 4.19, 10.86], [0.0, 1.6, 11.4], [2.17, 4.11, 12.88], [0.0, 4.8, 13.03], [2.17, 0.24, 13.03], [4.34, 0.89, 13.32], [0.0, 3.79, 16.21], [2.17, 4.43, 16.49], [0.0, 5.92, 16.5], [2.17, 0.56, 16.65], [4.34, 3.08, 18.12], [2.17, 0.37, 18.65], [2.17, 4.17, 19.31], [4.33, 1.18, 19.73], [0.01, 4.98, 20.42], [2.16, 2.23, 20.79], [4.33, 4.7, 22.43], [2.19, 5.44, 22.29], [4.33, 1.01, 22.37], [2.11, 1.71, 22.76], [2.17, 9.14, 6.66], [0.0, 9.77, 6.95], [2.17, 11.25, 7.0], [4.34, 11.93, 7.08], [2.17, 8.42, 8.55], [0.0, 11.88, 9.09], [0.0, 9.46, 9.71], [2.17, 6.59, 10.24], [2.17, 10.22, 10.86], [0.0, 7.63, 11.4], [2.17, 10.15, 12.88], [0.0, 10.83, 13.03], [2.17, 6.28, 13.03], [4.34, 6.93, 13.32], [0.0, 9.82, 16.21], [2.17, 10.47, 16.49], [0.0, 11.95, 16.5], [2.17, 6.6, 16.65], [4.34, 9.12, 18.12], [2.17, 6.59, 18.66], [2.17, 10.08, 19.33], [0.01, 7.31, 19.79], [0.0, 10.83, 20.58], [2.19, 8.24, 21.11], [4.34, 10.95, 22.61], [2.18, 11.63, 23.1], [0.05, 6.72, 23.25], [2.21, 7.45, 23.0], [0.4, 7.27, 41.31], [2.57, 11.17, 41.31], [0.8, 8.53, 41.34], [2.97, 9.91, 41.34], [0.03, 9.69, 41.33], [2.2, 8.74, 41.33], [0.5, 0.01, 40.64], [2.67, 6.36, 40.64], [1.95, 3.67, 40.31], [4.12, 2.69, 40.31], [2.73, 2.53, 40.09], [0.56, 3.83, 40.09], [2.29, 1.33, 39.74], [0.12, 5.03, 39.74], [0.44, 11.15, 38.58], [2.61, 7.29, 38.58], [0.02, 9.89, 38.41], [2.19, 8.55, 38.41], [0.81, 8.75, 38.3], [2.98, 9.69, 38.3], [2.44, 0.2, 37.72], [0.27, 6.16, 37.72], [2.96, 2.71, 37.09], [0.8, 3.66, 37.08], [2.18, 3.85, 36.98], [0.01, 2.51, 36.98], [2.6, 5.11, 36.82], [0.43, 1.26, 36.82], [0.26, 7.29, 35.66], [2.43, 11.14, 35.66], [0.69, 8.54, 35.49], [2.85, 9.89, 35.49], [4.25, 9.69, 35.38], [2.08, 8.74, 35.38], [0.43, 0.16, 34.76], [2.6, 6.2, 34.76], [2.07, 3.66, 34.14], [4.24, 2.7, 34.14], [2.85, 2.51, 34.03], [0.68, 3.85, 34.03], [2.43, 1.26, 33.87], [0.26, 5.11, 33.86], [0.43, 11.14, 32.71], [2.6, 7.3, 32.71], [0.01, 9.89, 32.54], [2.17, 8.55, 32.54], [0.78, 8.74, 32.43], [2.96, 9.69, 32.43], [2.43, 0.16, 31.81], [0.26, 6.2, 31.81], [2.95, 2.71, 31.19], [0.78, 3.66, 31.19], [2.17, 3.86, 31.08], [0.0, 2.51, 31.08], [2.6, 5.11, 30.92], [0.43, 1.26, 30.92], [0.24, 7.28, 29.74], [2.41, 11.14, 29.75], [0.65, 8.54, 29.59], [2.82, 9.89, 29.59], [4.21, 9.69, 29.48], [2.04, 8.74, 29.48], [0.4, 0.14, 28.88], [2.57, 6.21, 28.86], [2.02, 3.64, 28.29], [4.19, 2.71, 28.29], [2.8, 2.5, 28.18], [0.64, 3.86, 28.17], [2.4, 1.24, 28.01], [0.23, 5.12, 27.98], [0.49, 11.07, 26.82], [2.67, 7.37, 26.81], [0.06, 9.87, 26.48], [2.23, 8.57, 26.48], [0.84, 8.73, 26.26], [3.01, 9.71, 26.27], [2.4, 0.18, 25.96], [0.22, 6.15, 25.9], [2.93, 2.72, 25.51], [0.76, 3.67, 25.42], [2.15, 3.89, 25.42], [4.32, 2.5, 25.44], [2.56, 5.13, 25.31], [0.39, 1.25, 25.35]], "relaxed_positions_A": [[2.17, 3.1, 6.66], [0.0, 3.73, 6.95], [2.17, 5.21, 7.0], [4.34, 5.89, 7.08], [2.17, 2.38, 8.55], [0.0, 5.84, 9.09], [0.0, 3.43, 9.71], [2.17, 0.56, 10.24], [2.17, 4.19, 10.86], [0.0, 1.6, 11.4], [2.17, 4.11, 12.88], [0.0, 4.8, 13.03], [2.17, 0.24, 13.03], [4.34, 0.89, 13.32], [0.0, 3.79, 16.21], [2.17, 4.43, 16.49], [0.0, 5.92, 16.5], [2.17, 0.56, 16.65], [4.34, 3.08, 18.12], [2.17, 0.37, 18.64], [2.17, 4.18, 19.29], [4.33, 1.18, 19.74], [0.01, 4.97, 20.41], [2.16, 2.23, 20.79], [4.32, 4.69, 22.4], [2.19, 5.44, 22.27], [4.34, 1.01, 22.35], [2.11, 1.71, 22.76], [2.17, 9.14, 6.66], [0.0, 9.77, 6.95], [2.17, 11.25, 7.0], [4.34, 11.93, 7.08], [2.17, 8.42, 8.55], [0.0, 11.88, 9.09], [0.0, 9.46, 9.71], [2.17, 6.59, 10.24], [2.17, 10.22, 10.86], [0.0, 7.63, 11.4], [2.17, 10.15, 12.88], [0.0, 10.83, 13.03], [2.17, 6.28, 13.03], [4.34, 6.93, 13.32], [0.0, 9.82, 16.21], [2.17, 10.47, 16.49], [0.0, 11.95, 16.5], [2.17, 6.6, 16.65], [4.34, 9.12, 18.12], [2.17, 6.6, 18.66], [2.17, 10.08, 19.33], [0.01, 7.31, 19.81], [0.0, 10.82, 20.58], [2.19, 8.24, 21.14], [4.34, 10.96, 22.61], [2.19, 11.64, 23.1], [0.05, 6.7, 23.25], [2.21, 7.43, 23.02], [0.39, 7.26, 41.29], [2.56, 11.16, 41.3], [0.79, 8.52, 41.33], [2.96, 9.9, 41.33], [0.02, 9.69, 41.32], [2.19, 8.74, 41.32], [0.49, 0.0, 40.63], [2.66, 6.35, 40.63], [1.94, 3.67, 40.3], [4.11, 2.69, 40.3], [2.72, 2.53, 40.08], [0.55, 3.83, 40.08], [2.28, 1.33, 39.73], [0.11, 5.03, 39.72], [0.43, 11.14, 38.57], [2.6, 7.29, 38.56], [0.02, 9.89, 38.4], [2.18, 8.54, 38.4], [0.8, 8.74, 38.29], [2.97, 9.69, 38.29], [2.43, 0.2, 37.71], [0.26, 6.16, 37.71], [2.96, 2.7, 37.08], [0.79, 3.65, 37.07], [2.17, 3.85, 36.97], [0.01, 2.51, 36.97], [2.59, 5.1, 36.81], [0.42, 1.26, 36.81], [0.25, 7.29, 35.64], [2.42, 11.14, 35.65], [0.68, 8.54, 35.48], [2.85, 9.89, 35.48], [4.24, 9.69, 35.37], [2.07, 8.74, 35.37], [0.42, 0.16, 34.75], [2.59, 6.2, 34.75], [2.06, 3.66, 34.13], [4.23, 2.7, 34.13], [2.84, 2.51, 34.02], [0.67, 3.85, 34.02], [2.42, 1.25, 33.86], [0.25, 5.1, 33.85], [0.42, 11.14, 32.7], [2.59, 7.29, 32.7], [0.0, 9.89, 32.53], [2.17, 8.54, 32.53], [0.77, 8.73, 32.42], [2.95, 9.69, 32.42], [2.43, 0.16, 31.8], [0.25, 6.2, 31.8], [2.94, 2.7, 31.18], [0.77, 3.66, 31.18], [2.16, 3.85, 31.07], [-0.01, 2.51, 31.07], [2.59, 5.1, 30.9], [0.42, 1.26, 30.91], [0.23, 7.28, 29.75], [2.4, 11.14, 29.76], [0.64, 8.54, 29.59], [2.81, 9.89, 29.59], [4.2, 9.69, 29.48], [2.03, 8.74, 29.48], [0.41, 0.14, 28.86], [2.58, 6.21, 28.84], [2.02, 3.64, 28.28], [4.19, 2.71, 28.29], [2.8, 2.49, 28.17], [0.63, 3.86, 28.17], [2.41, 1.23, 28.0], [0.24, 5.12, 27.98], [0.5, 11.07, 26.82], [2.68, 7.37, 26.82], [0.06, 9.86, 26.48], [2.23, 8.57, 26.48], [0.84, 8.72, 26.27], [3.01, 9.71, 26.27], [2.39, 0.18, 25.93], [0.22, 6.15, 25.88], [2.92, 2.73, 25.53], [0.75, 3.67, 25.43], [2.15, 3.89, 25.42], [4.31, 2.5, 25.44], [2.55, 5.14, 25.3], [0.38, 1.25, 25.34]], "largest_force_eV_per_A": 0.039}, "notes_on_the_results": {"warnings": ["In the slab of CaB₂O₄, the elements' potentials have shifted from the bulk's by amounts that differ by 0.34 eV, and their mean places its edges."]}, "run_times": ["structure search with the learned potential PET-MAD and D3 (140 atoms): 563 s on 16 vCPUs (AMD EPYC).", "r²SCAN+rVV10 potentials and edges of a bulk crystal in our DFT code, 2 runs (14 to 28 atoms): 9 s each on 16 vCPUs (AMD EPYC).", "HSE06 band edges of a bulk crystal in our DFT code (14 atoms): 13 s on 16 vCPUs (AMD EPYC).", "HSE06 band edges of a bulk crystal in our DFT code (28 atoms): 10 s on 60 vCPUs (AMD EPYC).", "r²SCAN+rVV10 relaxation of a slab in our DFT code, 3 runs (56 to 140 atoms): 41 to 122 s each on 16 vCPUs (AMD EPYC).", "r²SCAN+rVV10 single point of a slab in our DFT code, 3 runs (56 to 140 atoms): 35 to 109 s each on 16 vCPUs (AMD EPYC, Intel Xeon)."]}